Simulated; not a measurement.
{"property": "ideal tensile strength", "host": "CoSn", "host_structure": "CoSn-type", "load": "tension along [2 -1 -1 0]", "series": ["Ideal strengths of CoSn-type CoSn", "The ideal strength of CoSn-type crystals in tension along [2 -1 -1 0]"], "definition": "The crystal is stretched along [2 -1 -1 0], which is z, with its atoms and the other five stresses relaxed. The x axis is along [0 0 0 1]. The ideal strength is the first peak of the true stress against the engineering strain, along a path that keeps the cell's periodicity and the symmetry that the load leaves. It is an upper bound for a crystal with no defects, and real ones usually fail far below it.", "method": "r²SCAN, PBEsol and RPBE each relaxed the crystal and followed its own path, in VASP 6.6.1 (a patched build), in a cell of 6 atoms with 972 k-points and Methfessel–Paxton smearing of 0.2 eV. All values are from plane waves to 600 eV and the PAW datasets Co_sv_GW and Sn_d_GW. Stresses were corrected for the basis's Pulay stress. An optimiser of ours relaxed whatever the load's symmetry leaves free, until what was left should change the stress by about 1% or 0.02 GPa, though a point, even the peak, can be some 6% high where the crystal is about to give way. The highest point was then nudged, within that symmetry, and relaxed again more tightly. A fall of under 2% or 0.12 GPa isn't counted as a peak. The peak is the highest calculated point, so its strain can be off by half a step, and its stress can be about 2% low. The runs had no spin. r²SCAN's path was tested near its highest stress, and further back if it was unstable there. The test took the phonons by finite displacements (Phonopy), at the 2 wavevectors of a supercell of 12 atoms with 216 k-points, and long waves in every direction from the elastic constants under that stress. It misses instabilities at other wavevectors, and any that has healed by that strain. Wavevectors are in the conventional cell's reciprocal vectors. A long wave's stiffness isn't given where a phonon at Γ is imaginary. There is no spin–orbit coupling, zero-point motion or temperature.", "known_errors": "On the cases calculated so far, the main method missed its check against published measurements, most of them taken from abstracts or at second hand: the limit in tension should be at least the strength of the best whiskers, nanowires and sheets, and was 2.4 times that at the median of 31 axes. But it was over 10% below in 5, mostly fcc metals along [1 1 0], whose measurements are themselves doubtful. Over all, the order was right in 84% of the pairs whose measurements differ by over 30%. In a sample of cases, a finer k-mesh with less smearing moved most peaks by under 1%, but several metals' by up to 7%. Where a curve pauses, the mesh can also decide whether that pause counts as the first peak, and so change the value severalfold. Single points in a second code, our DFT code, on the same structures gave most peak stresses within 2%, and all over 1 GPa within 6%. A metal's first slope is less certain than its peak. ", "doubts": ["Some of these results are doubtful; see the notes after them."], "peak_stress_GPa": {"r2SCAN": 16.6, "PBEsol": 15.6, "RPBE": 13.1}, "agreement": "The methods span 3.5 GPa, or 23% of their mean size.", "strain_at_the_peak_percent": {"r2SCAN": 15.0, "PBEsol": 17.5, "RPBE": 17.5}, "how_the_path_ends": {"r2SCAN, PBEsol and RPBE": "The stress passes through a smooth peak."}, "earlier_instability": "In r²SCAN the path becomes unstable at about 6.7% strain and 10.6 GPa, which is 64% of its highest stress, by a soft phonon at Γ. Beyond that the crystal would leave this path. It may fail there, or turn into a less symmetric form that carries more, which wasn't followed.", "peak_stress_over_modulus_under_this_load_r2SCAN": 0.082, "unstrained_crystal": {"space_group": "P6/mmm (191)", "conventional_cell_to_which_the_indices_refer": {"r2SCAN": {"a_ang": 5.246, "c_ang": 4.181, "gamma": 120.0}, "PBEsol": {"a_ang": 5.222, "c_ang": 4.167, "gamma": 120.0}, "RPBE": {"a_ang": 5.341, "c_ang": 4.264, "gamma": 120.0}}, "modulus_under_this_load_from_the_elastic_constants_r2SCAN_GPa": 203, "the_same_from_a_parabola_through_the_path's_first_three_points_r2SCAN_GPa": 204, "structure_r2SCAN": {"cell_ang": [[0.0, 0.0, 5.246], [0.0, -4.543, -2.623], [4.181, 0.0, 0.0]], "atoms_ang": ["Co 0.000 0.000 2.623", "Co 0.000 -2.272 -1.311", "Co 0.000 -2.272 1.311", "Sn 0.000 0.000 0.000", "Sn 2.090 -3.029 0.000", "Sn 2.090 -1.514 2.623"]}}, "path_r2SCAN": {"columns": ["strain_percent", "stress_GPa", "energy_meV_per_atom", "volume_change_percent", "strain_along_x_percent", "strain_along_y_percent", "the_Co–Sn_bond_that_stretches_most_ang"], "rows": ["0.0 | 0.0 | 0.0 | 0.0 | 0.0 | 0.0 | 2.623", "1.0 | 1.97 | 1.0 | 0.5 | -0.1 | -0.4 | 2.649", "2.5 | 4.64 | 6.1 | 1.2 | -0.3 | -0.9 | 2.688", "5.0 | 8.47 | 22.8 | 2.4 | -0.7 | -1.8 | 2.754", "7.5 | 11.7 | 48.0 | 3.6 | -1.1 | -2.6 | 2.82", "10.0 | 14.4 | 80.3 | 4.8 | -1.5 | -3.4 | 2.885", "12.5 | 16.0 | 117.7 | 5.8 | -2.0 | -4.1 | 2.951", "15.0 | 16.6 | 157.2 | 6.6 | -2.6 | -4.9 | 3.016", "17.5 | 16.4 | 196.6 | 7.1 | -3.2 | -5.8 | 3.082", "20.0 | 15.7 | 234.2 | 7.4 | -3.7 | -7.0 | 3.147"]}, "tests_of_stability_r2SCAN": {"columns": ["strain_percent", "lowest_phonon", "stiffness_of_the_softest_long_wave_GPa"], "rows": ["5.0 | 1.20 THz at Γ | 59.9", "7.5 | 0.86i THz at Γ | –", "12.5 | 1.83i THz at Γ | –"]}, "path_PBEsol_strain_percent_and_stress_GPa": "0.0 0.0; 1.0 1.93; 2.5 4.59; 5.0 8.41; 7.5 11.6; 10.0 13.8; 12.5 15.0; 15.0 15.4; 17.5 15.6; 20.0 15.5; 22.5 15.3", "path_RPBE_strain_percent_and_stress_GPa": "0.0 0.0; 1.0 1.63; 2.5 3.86; 5.0 7.1; 7.5 9.8; 10.0 11.6; 12.5 12.7; 15.0 13.1; 17.5 13.1; 20.0 13.0; 22.5 12.7", "at_the_highest_stress_r2SCAN": {"space_group": "Cmmm (65)", "stresses_xx_yy_zz_yz_xz_xy_GPa_tension_positive": [0.01, 0.01, 16.6, 0.0, 0.0, 0.0], "bonds_in_the_cell_with_their_lengths_unstrained_and_here_ang": ["2 Co–Sn: 2.62 to 3.02", "2 Co–Co: 2.62 to 3.02", "2 Sn–Sn: 3.03 to 3.26", "1 Sn–Sn: 3.03 to 3.07", "8 Co–Sn: 2.58 to 2.61", "4 Co–Co: 2.62 to 2.63", "4 Co–Sn: 2.62 to 2.63", "4 Co–Sn: 2.58 to 2.55"], "structure": {"cell_ang": [[0.0, 0.0, 6.033], [0.0, -4.321, -3.016], [4.073, 0.0, 0.0]], "atoms_ang": ["Co 0.000 0.000 3.016", "Co 0.000 -2.161 -1.508", "Co 0.000 -2.161 1.508", "Sn 0.000 0.000 0.000", "Sn 2.037 -2.785 0.000", "Sn 2.037 -1.537 3.016"]}}, "notes_on_the_results": {"doubts": ["At the highest stress, r²SCAN has a state with moments of up to 1.3 μB that is 61.8 meV an atom lower. On the same structure its stress is about 10.9 GPa, against 16.6 without spin."]}, "run_times": ["r²SCAN relaxation of the crystal, in VASP (6 atoms): 855 s on 32 vCPUs (AMD EPYC).", "r²SCAN relaxations along the path, in VASP, 2 runs (6 atoms): 1,227 to 1,665 s each on 32 vCPUs (AMD EPYC).", "r²SCAN single point at the peak, and a trial of moments, in VASP (6 atoms): 588 s on 32 vCPUs (Intel Xeon).", "r²SCAN phonons and stiffness of the unstrained crystal, in VASP (36 atoms): 24,338 s on 32 vCPUs (AMD EPYC).", "r²SCAN phonons and stiffness of the strained crystal, in VASP, 3 runs (12 atoms): 4,745 to 9,138 s each on 32 vCPUs (AMD EPYC, Intel Xeon).", "PBEsol relaxation of the crystal, in VASP (6 atoms): 140 s on 32 vCPUs (AMD EPYC).", "PBEsol relaxations along the path, in VASP (6 atoms): 889 s on 32 vCPUs (AMD EPYC).", "RPBE relaxation of the crystal, in VASP (6 atoms): 189 s on 32 vCPUs (Intel Xeon).", "RPBE relaxations along the path, in VASP (6 atoms): 1,300 s on 32 vCPUs (AMD EPYC)."]}